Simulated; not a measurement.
{"formula": "MgPd3Sn2", "space_group": "C2/m", "property": "Bader charges", "method": {"name": "r²SCAN, with Bader's analysis of the density", "program": "our DFT code", "known_error": "In our tests on over 100 crystals, our DFT code's and VASP's mean charges of an element differed by 0.01 e in the median, and by about 0.3 e at most, in perchlorates, where our DFT code's match a calculation with all the electrons."}, "notes": ["Sites are numbered by element in the order of the structure's list, and are given only where an element's atoms differ by 0.05 e or more.", "A Bader charge is not an oxidation state: in a salt it's usually smaller, and in an alloy it also counts how the atoms share the space.", "Our own script averages the atoms' charges, and gives any maximum of the density on a bond between two like atoms of a non-metal or metalloid to those atoms.", "Electrons between the atoms, as in an electride, count as an atom's unless the density has a maximum there.", "The values leave out spin–orbit coupling."], "caution": "The crystal's structure or ground state is in some doubt; see the notes after the results.", "values": {"mean_charges_e": {"Mg": 1.58, "Pd": -0.81, "Sn": 0.43}, "charges_of_unlike_sites_e": {"Pd1": -0.53, "Pd2": -0.49, "Pd3": -1.04, "Pd4": -0.97, "Pd5": -0.88, "Sn1": 0.49, "Sn2": 0.5, "Sn3": 0.29}, "mean_basin_volumes_Å3": {"Mg": 6.6, "Pd": 21.1, "Sn": 21.5}}, "structure": {"cell": {"a": 18.36, "b": 4.276, "c": 8.653, "beta": 94.22}, "sites": [["Mg", "2a", 0, 0, 0], ["Mg", "4i", 0.1997, 0, 0.7221], ["Pd", "2d", 0, 0.5, 0.5], ["Pd", "4i", 0.0407, 0, 0.3098], ["Pd", "4i", 0.2302, 0, 0.3972], ["Pd", "4i", 0.3044, 0, 0.0859], ["Pd", "4i", 0.4265, 0, 0.8935], ["Sn", "4i", 0.1636, 0, 0.1097], ["Sn", "4i", 0.3628, 0, 0.5801], ["Sn", "4i", 0.4392, 0, 0.2203]], "relaxed_in": "r²SCAN", "starting_structure": "a guess, made by putting other elements into a known structure and scaling its cell"}, "ground_state": {"method": "r²SCAN", "program": "our DFT code", "energy_above_hull_meV_per_atom": 95, "magnetic_order": "none"}, "notes_on_the_results": {"notes": ["The remaining notes are on the crystal's structure and ground state.", "The crystal's relaxation moved far from the starting structure."]}, "run_times": {"this_property": ["Our DFT code, r²SCAN single point with Bader charges (18 atoms, 270 k-points): 52 s on 16 vCPUs (Intel Xeon)."]}}